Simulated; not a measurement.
{"formula": "V3Sb2S6", "space_group": "P6_3/mcm", "property": "altermagnetism and spin splitting", "method": {"name": "r²SCAN", "program": "dft", "known_error": "Its classing of a given order agreed with a second analysis for all 137 antiferromagnets in our tests, so it is as sure as the calculated order and structure."}, "notes": ["In the calculated order, spins are parallel out to 3.10 Å, and opposed in 2/3 of the V–V pairs at 3.27 Å. The real crystal's pattern can be another.", "The values leave out spin–orbit coupling.", "The remaining notes are on the crystal's structure and ground state.", "Without a U, r²SCAN can turn an insulating sulfide or selenide with moments into a metal, as r²SCAN did GaV₄S₈ in our tests, though most such metals had no gap in HSE06 either."], "caution": "The crystal's structure or ground state is in some doubt; see the notes after the results.", "structure": {"cell": {"a": 5.562, "c": 16.601}, "sites": [["Sb", "4d", "1/3", "2/3", 0], ["V", "6g", 0.3216, 0, 0.25], ["S", "4e", 0, 0, 0.1594], ["S", "8h", "1/3", "2/3", 0.1648]], "relaxed_in": "r²SCAN", "starting_structure": "a guess, made by putting other elements into a known structure and scaling its cell"}, "values": {"is_altermagnet": false, "largest_spin_moment_within_a_sphere_μB": 0.82}, "ground_state": {"method": "r²SCAN", "program": "dft", "energy_above_hull_meV_per_atom": 72, "magnetic_order": "antiferromagnetic"}, "notes_on_the_results": {"notes": ["It isn't an altermagnet, since a translation takes one spin's atoms to the other's, which makes the two spins' bands the same at every k-point. None of the orders that were searched is one.", "The remaining notes are on the crystal's structure and ground state.", "DFT often gives a metal weak moments that the real one lacks, so this one's may not be real.", "In its magnetic order, a distortion shifts atoms by up to 0.03 Å, which is averaged out in the structure that is given."]}}